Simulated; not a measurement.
{"series": "Adsorption of the chlorosilanes on hydroxylated monoclinic ZrO₂(-111), with 4.5 bridging OH per nm²", "what_changes": "the number of Cl", "about": "These values are gathered from the members' own records, and the series may have further members that aren't given here. A pair of members is compared in the methods that have both. The methods disagree on it if two put it in opposite orders, each by more than any stated margin, and it's otherwise too close to tell if one is within that margin. Signs are counted likewise. A percentage is null where the mean size is within the margin. Agreement between methods doesn't show that they're right.", "quantities": [{"quantity": "adsorption energy, in eV", "methods_and_checks": ["Plane-wave PAW DFT, with one adsorbate in a periodic slab's cell. A learned potential proposed the poses, r²SCAN+rVV10 relaxed the best, and the other functionals took its lowest structure, which they relaxed again on metals and left as it was elsewhere, so another form may be lower in them. Each value is for the lowest structure found in which the adsorbate stays whole, counted from the clean slab and the free adsorbate, and is negative for binding. A member that reacted in every start, or in effect in its lowest structure, is missing. Reactions weren't searched for and no barrier was calculated, so a member with no remark on a lower product may be only metastable too. Members can also differ in their cell, as each one's coverage shows, and unlike surfaces in their slab's thickness and in how fully they're ended."], "members": [{"member": "SiH4", "note": "0.8 per nm²; H bonded to the surface's Zr at 2.04 Å, with 1 Zr–O bond of the slab opened; its class is unchecked against measurements", "r²SCAN+rVV10": -0.84, "rev-vdW-DF2": -0.53, "RPBE-D3": -0.41, "HSE06-D3": -1.15, "ωB97M-V": -0.77}, {"member": "SiH3Cl", "note": "0.8 per nm²; Si bonded to the surface's O at 1.79 Å, hydrogen-bonded, with 1 Zr–O bond of the slab opened; its class is unchecked against measurements", "r²SCAN+rVV10": -1.61, "rev-vdW-DF2": -1.26, "RPBE-D3": -1.09, "HSE06-D3": -1.89, "ωB97M-V": -1.63}, {"member": "SiH2Cl2", "note": "0.8 per nm²; Si bonded to the surface's O at 1.79 Å, hydrogen-bonded, with 1 Zr–O bond of the slab opened; the search also met a lower product of a reaction, at -1.94 eV in r²SCAN+rVV10; its class is unchecked against measurements", "r²SCAN+rVV10": -1.85, "rev-vdW-DF2": -1.5, "RPBE-D3": -1.36, "HSE06-D3": -2.18, "ωB97M-V": -1.9}, {"member": "SiHCl3", "note": "0.8 per nm²; Cl bonded to the surface's Zr at 2.65 Å, with 1 Zr–O bond of the slab opened; the search also met a lower product of a reaction, at -2.29 eV in r²SCAN+rVV10; its class is unchecked against measurements", "r²SCAN+rVV10": -2.16, "rev-vdW-DF2": -1.79, "RPBE-D3": -1.57, "HSE06-D3": -2.55, "ωB97M-V": -2.28}, {"member": "SiCl4", "note": "0.8 per nm²; Cl bonded to the surface's Zr at 2.67 Å, hydrogen-bonded, with 1 Si–Cl bond much stretched, with 1 Zr–O bond of the slab opened; its class is unchecked against measurements; its own record has a doubt", "r²SCAN+rVV10": -2.27, "rev-vdW-DF2": -1.88, "RPBE-D3": -1.59, "HSE06-D3": -2.68, "ωB97M-V": -2.42}], "agreement": {"margin": 0.05, "all methods": {"on_each_member's_sign": {"agree": 5, "disagree": 0}, "on_each_pair's_order": {"agree": 9, "disagree": 0, "too_close_to_tell": 1}}, "rev-vdW-DF2 against r²SCAN+rVV10": {"on_each_member's_sign": {"agree": 5, "disagree": 0}, "on_each_pair's_order": {"agree": 10, "disagree": 0}, "mean_difference": 0.354, "mean_absolute_difference_as_percent_of_the_mean_size": 20.3, "mean_absolute_difference_in_changes_between_members_as_percent_of_their_mean_size": 5.3}, "RPBE-D3 against r²SCAN+rVV10": {"on_each_member's_sign": {"agree": 5, "disagree": 0}, "on_each_pair's_order": {"agree": 9, "disagree": 0, "too_close_to_tell": 1}, "mean_difference": 0.542, "mean_absolute_difference_as_percent_of_the_mean_size": 31.0, "mean_absolute_difference_in_changes_between_members_as_percent_of_their_mean_size": 17.6}, "HSE06-D3 against r²SCAN+rVV10": {"on_each_member's_sign": {"agree": 5, "disagree": 0}, "on_each_pair's_order": {"agree": 10, "disagree": 0}, "mean_difference": -0.344, "mean_absolute_difference_as_percent_of_the_mean_size": 19.7, "mean_absolute_difference_in_changes_between_members_as_percent_of_their_mean_size": 10.0}, "ωB97M-V against r²SCAN+rVV10": {"on_each_member's_sign": {"agree": 5, "disagree": 0}, "on_each_pair's_order": {"agree": 10, "disagree": 0}, "mean_difference": -0.054, "mean_absolute_difference_as_percent_of_the_mean_size": 4.7, "mean_absolute_difference_in_changes_between_members_as_percent_of_their_mean_size": 15.8}}}]}